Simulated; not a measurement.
{"formula": "La2Pt4AuP3", "space_group": "P-4m2", "property": "orbital make-up of the electronic states", "method": {"name": "r²SCAN, with Löwdin's projections of the states", "program": "our DFT code", "known_error": "In our tests on 61 crystals, our DFT code and VASP agreed within 0.05 eV on a centre and 1 point on a share nine times in ten, but another choice of orbitals often changes a share by 10 to 60% of itself, and typically moves a centre by 0.1 eV, or by 0.3 for an early metal's d and 0.7 for a metal's p."}, "notes": ["Our DFT code projects the states on free atoms' orbitals, made orthogonal by Löwdin's method, and our own script averages over energy, so counts and shares are approximate.", "A shell's centre is the mean energy of the middle 80% of its filled states, over all its element's atoms, and its marks are the means around their 10% and 90% points. Its count includes its share of the bonds, so a formally empty shell has one too.", "Energies are from the Fermi level, and states are counted down to −12 eV, or −17 for La 5d and P 3p. A shell may have gaps between its marks, so its centre is a mean and needn't be a level. Weight in a distant band can pull a mark far out, and the centre too.", "Densities of states are of both spins, and are converged to about 5%, except beside narrow peaks and in dips. Those at the Fermi level are averaged over about 0.1 eV, so beside a steep edge they take in its tail.", "The rest of the states lies in shells that aren't named, such as most elements' outer s, or in no orbital, as between the atoms. Most metals' empty p shells aren't projected on, so their neighbours' counts and shares take in part of that weight.", "The d shell of La is wide enough to take in part of the neighbours' states, so its weight in the filled states and at the Fermi level can be too high.", "The f shell of La is empty in the free atom, so its count is mixed in from other states, and its weight in the filled states and at the Fermi level depends much on the projection.", "These states are calculated without spin–orbit coupling, which would split Au 5d and Pt 5d."], "structure": {"cell": {"a": 4.271, "c": 10.308}, "sites": [["La", "2g", 0, 0.5, 0.2476], ["Pt", "1a", 0, 0, 0], ["Pt", "1b", 0.5, 0.5, 0], ["Pt", "2g", 0, 0.5, 0.6562], ["Au", "1c", 0.5, 0.5, 0.5], ["P", "1d", 0, 0, 0.5], ["P", "2g", 0, 0.5, 0.878]], "relaxed_in": "r²SCAN", "starting_structure": "a guess, made by putting other elements into a known structure and scaling its cell"}, "values": {"filled_shells": {"La 5d": {"electrons_per_atom": 2.1, "centre_eV": -3.27, "lower_mark_eV": -8.5, "upper_mark_eV": -0.4}, "La 4f": {"electrons_per_atom": 0.2, "centre_eV": -2.28, "lower_mark_eV": -5.6, "upper_mark_eV": -0.2}, "Pt 5d": {"electrons_per_atom": 8.8, "centre_eV": -3.85, "lower_mark_eV": -6.1, "upper_mark_eV": -1.6}, "Au 5d": {"electrons_per_atom": 9.6, "centre_eV": -4.77, "lower_mark_eV": -6.1, "upper_mark_eV": -2.3}, "P 3p": {"electrons_per_atom": 3.6, "centre_eV": -4.67, "lower_mark_eV": -7.1, "upper_mark_eV": -0.8}}, "states_at_the_fermi_level_per_eV_per_atom": 0.5, "mean_states_per_eV_per_atom_in_ranges_from_the_fermi_level": {"−1.5 to 0 eV": 0.54, "−0.3 to 0 eV": 0.53, "0 to 0.3 eV": 0.58, "0 to 1.5 eV": 0.38}, "shares_at_the_fermi_level_percent": {"Pt 5d": 32, "P 3p": 27, "La 5d": 20, "La 4f": 4, "Au 5d": 2, "the rest": 14}, "states_at_the_fermi_level_per_eV_per_atom_of_its_element": {"La 5d": 0.5, "La 4f": 0.11, "Pt 5d": 0.4, "Au 5d": 0.095, "P 3p": 0.45}}, "ground_state": {"method": "r²SCAN", "program": "our DFT code", "energy_above_hull_meV_per_atom": 178, "magnetic_order": "none"}, "notes_on_the_results": {"notes": ["Within 1.5 eV of the Fermi level the density of states, per eV and atom and averaged over about 0.1 eV, is highest (0.63) at −0.65 eV. Within 1.5 eV of the Fermi level it is lowest (0.28) at +0.45 eV."]}, "run_times": {"this_property": ["Our DFT code, r²SCAN single point with density of states (10 atoms, 256 k-points, 1,575-point k-mesh for the density of states): 44 s on 16 vCPUs (Intel Xeon)."]}}